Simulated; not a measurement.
{"film": "amorphous In–Sc oxide (In:Sc = 5:1)", "defect": "one H in an oxygen vacancy", "series": "Single H atoms in oxygen vacancies in amorphous In–Sc oxide (In:Sc = 5:1), from site to site", "method": "Plane-wave PAW DFT in our DFT code, at the one k-point (¼, ¼, ¼) and at the film's own fixed lattice. r²SCAN found the structures, with the middle of a smooth cutoff at 330 eV in the searches and then at 540 eV. HSE06, DD-PBE0 and HISS are single points at those structures, at 510 eV. DD-PBE0 has 1/ε∞ = 0.246 of exact exchange, by the film's calculated ε∞, and HISS is a double range-separated hybrid. An even number of electrons was relaxed without spin, and then tested for a lower magnetic state in r²SCAN, but in the hybrids only at saddles with a narrow gap. \"HSE06, relaxed\" is no single point, but has each structure converged again in HSE06. At each charge DFT relaxed starting structures about the site, and for a full shell that stayed there a learned potential proposed more. The lowest form at the site was taken, which needn't be the lowest in the cell. Where hops were searched, it then settled, step by step, into any lower minimum that it reaches with its electrons kept, either over less than 0.2 eV or, if that minimum is no hop away, by a way no higher than its lowest hop. Values are for the settled form unless they say otherwise. Only forms with the H on metal were searched, and a hydroxyl beside trapped electrons may lie lower, as one did by 1.1 eV in r²SCAN in a cell of amorphous SnO₂. Further electrons count as the defect's if a metal within 4.2 Å of the H has a good share of them, so their trap may be a new bond beside it. Some starts at −1 moved metals, an O or the H by 1 to 3 Å to make room for one, and how fast such a form arises is unknown. The learned potential followed up only the first round of those starts, and only where that gave a new or lower form. A hop moves an O or H by over 1.5 Å to another site, or changes what an H is bonded to. It keeps any trapped electrons at every minimum and saddle on its way, and in r²SCAN has a barrier back of at least 0.15 eV. Its barrier is r²SCAN's highest saddle over the start, with no zero-point energy or correction for images. Where it has several, those within 0.1 eV of that one were tested too, and some lower ones, as where its prefactor is large. Its rate adds the waiting time over any of them that lengthens the wait by a quarter or more in some method. An untested one may still be the slowest. A rate is along that one way, and counts no time in any minimum but the start. A hop's end may fall further. A single hop may be undone, so these aren't the activation energies of diffusion. Climbing-image nudged elastic bands (NEBs) ran towards the likeliest neighbouring minima. A saddle was sought at each hump, and any that converged was relaxed down both sides, until saddles, or NEBs with no hump, joined the two ends, or a few rounds had run. The lowest hops found are given, with each sort of end in turn. Rates are from harmonic transition-state theory with quantum modes and no thermal expansion, times Skodje and Truhlar's tunnelling factor for a parabolic barrier. A prefactor is one saddle's rate divided by exp(−barrier/kT), so it includes the zero-point energy, which the barrier leaves out. Every method's rate has r²SCAN's prefactor, in which any other mode within 15 cm⁻¹ of zero counts as 15. The modes are the whole cell's, at the lower cutoff. Structures and charges are r²SCAN's. A metal counts as bonded to O and to H within 2.65 and 2.45 Å for In and 2.7 and 2.5 Å for Sc. A bond to O is broken or made if it passes that by 0.15 Å on both sides. Coordinates are in Å from the O, the vacant site, the H or the middle of two H.", "film's_making": "The film is modelled by 6 cubic and periodic cells of 150 atoms, with no surface and no hydrogen of their own. They're fully oxidised (In at +3, Sc at +3), so no cation dopes them, and they have no carriers. A learned potential cooled each from a melt, at 30 K/ps from 1,900 to 700 K, at no pressure. Its cations began mixed at random, and cells so small can't show whether they would separate. 2 more of this film's cells were dropped for beginning to crystallise. r²SCAN relaxed the cells to zero pressure, though a cube keeps a shear stress, mostly of 1 to 2 GPa, and aged them: it put a vacancy (neutral, and +2) or a proton at each O, or a hydride beside each metal atom, relaxed, undid that and relaxed again, and kept forms that were over 0.04 eV lower with no O–O or metal–metal bond. A wider search can still find lower ones. A sputtered or ALD film isn't made so, and its structure may differ.", "known_errors": "A random sample of defects was repeated, across some tens of amorphous oxides of In or Sn with various other cations. At the same structures, 55 r²SCAN barriers differed in VASP by 0.04 eV (root mean square; 5% of their mean). Against the RPA at the same structures, 227 barriers differed by 14% of their mean in r²SCAN, 8% in HSE06, 7% in DD-PBE0 and 18% in HISS (root mean squares). On average r²SCAN's were 7% lower, and HISS's 7% higher. The following tests are of the same methods in amorphous In–Ga–Zn oxides, and not in this film. At 34 sites r²SCAN's search was repeated with twice the effort and another seed. Of their 50 lowest barriers, 37 stayed within 0.05 eV. The rest moved by a median of 24%, and three several-fold, mostly as the defect began in another form. At the full cutoff and with opposite finite differences, 12 hops' r²SCAN prefactors moved by 0.08 of a decade (root mean square; 20%), but the harmonic approximation itself wasn't tested. Converged again in cells eight times as large, in r²SCAN at the lower cutoff, 61 barriers moved by 0.10 eV (root mean square; 12% of their mean), and most where the defect rearranges the film widely. Nine more had saddles whose filled level lay over r²SCAN's conduction edge or within 0.3 eV of it, and at least four of those ionised. Even with their electrons kept at the defect, the nine fell by 25% on average (17% in HSE06 at those structures), and two by over 75%.", "lab_check": "Nothing that this method gives for defects in this film has been checked against measurements. Against six measured amorphous oxides with Sn or Mg, HSE06's gaps were on average 31% too narrow, and HISS's and DD-PBE0's 12 and 15% off (root mean squares). What follows is of the same method in oxides of In, Ga and Zn alone. We found no measured barrier or rate that is known to be this defect's, so these values are unchecked. Models of films' anneals and transistors' drift that were built on like calculations have missed their tests against measurements.", "cell": {"atoms": "In50 Sc10 O90", "side_Å": 12.52, "film's_density_g/cm³": 6.45}, "site": "cell 4, site 125 (In3Sc), an O that was chosen at random, apart from its cell's others", "charges": [{"charge": "+1", "start": {"vacant_O_site_in_the_perfect_film": {"its_metals_(and_how_many_O_each_has)": "Sc at 2.13 Å (6 O), In at 2.18 Å (6 O), In at 2.22 Å (6 O), In at 2.29 Å (5 O)", "Bader_charge_e": -1.33, "electron's_potential_energy_over_the_mean_at_O_eV": 0.16}, "hydrogen_is": "H on metal", "hydrogen": [{"nearest_O_Å": 2.692, "its_metals": "In at 1.88 Å (5 O), Sc at 2.28 Å (5 O)", "Bader_charge_e": -0.53}]}, "search": "36 relaxations at neighbouring places, 7 NEBs and 11 saddles", "ionising": "It can give electrons to the conduction band, as it becomes a hydroxyl. In r²SCAN the lowest such way found has its top 1.09 eV over the start. That is only an upper bound, and has no rate, since the band lies well over its true edge at this k-point.", "hops": "None with a converged saddle and its electrons trapped all the way was found within about 3 eV, which doesn't show that there is none."}], "note_on_the_runs": "A run of rough relaxations has up to four, with the time of all and the steps of the longest.", "run_times": ["rough r²SCAN relaxations of a search, in our DFT code, 9 runs (150 atoms): 420 to 1,965 s each on 4 vCPUs (AMD EPYC, Intel Xeon).", "rough r²SCAN bands, with their saddles and descents, in our DFT code, 7 runs (150 atoms): 514 to 4,251 s each on 4 vCPUs (AMD EPYC, Intel Xeon).", "r²SCAN saddle search and single point, in our DFT code (150 atoms): 307 s on 8 vCPUs (AMD EPYC)."]}